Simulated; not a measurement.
{"series": "On MgF₂(110), one Mg atom takes 2 of a neutral base", "what_changes": "the ligand", "about": "These values are gathered from the members' own records, and the series may have further members that aren't given here. A pair of members is compared in the methods that have both. The methods disagree on it if two put it in opposite orders, each by more than any stated margin, and it's otherwise too close to tell if one is within that margin. Signs are counted likewise. A percentage is null where the mean size is within the margin. Agreement between methods doesn't show that they're right.", "quantities": [{"quantity": "the energy to take up the last ligand, in eV", "methods_and_checks": ["A model of a step in thermal atomic layer etching. Materials and reagents are varied systematically, so this pair needn't be a known or workable etch. Each value is the energy of its equation's right side less the left, so a large positive one is a very unfavourable step. What isn't in square brackets is a gas. Each gas is the one written molecule, though some would condense or form dimers, as those of Al and Ga do strongly. Plane-wave PAW DFT, with no zero-point terms. Learned potentials proposed the structures, r²SCAN+rVV10 converged them, and any other method is a single point on those. RPBE has no dispersion term, so can put a state that dispersion binds, as it does a large adsorbed molecule, far too high. This sort of step hasn't been checked against measurements on surfaces. With two or more ligands on the atom, one search alone can miss a far lower form. "], "members": [{"member": "CH₃CN", "note": "One of its states wasn't found as a sound minimum, though it may have one."}, {"member": "CO", "note": "[Mg with 1 CO] + CO → [Mg with 2 CO]. In r²SCAN+rVV10 the last CO's uptake costs energy. Only forms that hold it on this Mg atom were counted, so that state may be a forced one, whose energy includes the cost of opening the site, or a lower form was missed. The bonds that tie the atom to the surface fall from 5 to 4. By a learned potential, the surface with 2 CO on its Mg atom is metastable by about 2.1 eV.", "r²SCAN+rVV10": 1.62, "HSE06-D3(BJ)": 1.67, "rev-vdW-DF2": 1.56, "RPBE": 1.77, "ωB97M-V": 1.65}, {"member": "NH₃", "note": "[Mg with 1 NH₃] + NH₃ → [Mg with 2 NH₃]. By a learned potential, the surface with 2 NH₃ on its Mg atom is metastable by about 1.2 eV.", "r²SCAN+rVV10": -0.1, "HSE06-D3(BJ)": -0.03, "rev-vdW-DF2": -0.08, "RPBE": 0.21, "ωB97M-V": -0.1}, {"member": "NMe₃", "note": "One of its states wasn't found as a sound minimum, though it may have one."}, {"member": "N₂H₄", "note": "One of its states wasn't found as a sound minimum, though it may have one."}, {"member": "PEt₃", "note": "One of its states wasn't found as a sound minimum, though it may have one."}, {"member": "PMe₃", "note": "One of its states wasn't found as a sound minimum, though it may have one."}, {"member": "THF", "note": "[Mg with 1 THF] + THF → [Mg with 2 THF]. In r²SCAN+rVV10 the last THF's uptake costs energy. Only forms that hold it on this Mg atom were counted, so that state may be a forced one, whose energy includes the cost of opening the site, or a lower form was missed. The bonds that tie the atom to the surface fall from 5 to 4. THF is tetrahydrofuran. By DFT, the surface with 2 THF on its Mg atom is metastable by about 1.5 eV.", "r²SCAN+rVV10": 0.22, "HSE06-D3(BJ)": 0.3, "rev-vdW-DF2": 0.23, "RPBE": 0.91, "ωB97M-V": 0.17}, {"member": "py", "note": "One of its states wasn't found as a sound minimum, though it may have one."}], "agreement": {"margin": 0.03, "all methods but RPBE": {"on_each_member's_sign": {"agree": 2, "disagree": 0, "too_close_to_tell": 1}, "on_each_pair's_order": {"agree": 3, "disagree": 0}}, "all methods": {"on_each_member's_sign": {"agree": 2, "disagree": 1}, "on_each_pair's_order": {"agree": 3, "disagree": 0}}, "HSE06-D3(BJ) against r²SCAN+rVV10": {"on_each_member's_sign": {"agree": 2, "disagree": 0, "too_close_to_tell": 1}, "on_each_pair's_order": {"agree": 3, "disagree": 0}, "mean_difference": 0.0667, "mean_absolute_difference_as_percent_of_the_mean_size": 10.3, "mean_absolute_difference_in_changes_between_members_as_percent_of_their_mean_size": 1.7}, "rev-vdW-DF2 against r²SCAN+rVV10": {"on_each_member's_sign": {"agree": 3, "disagree": 0}, "on_each_pair's_order": {"agree": 3, "disagree": 0}, "mean_difference": -0.01, "mean_absolute_difference_as_percent_of_the_mean_size": 4.6, "mean_absolute_difference_in_changes_between_members_as_percent_of_their_mean_size": 4.7}, "ωB97M-V against r²SCAN+rVV10": {"on_each_member's_sign": {"agree": 3, "disagree": 0}, "on_each_pair's_order": {"agree": 3, "disagree": 0}, "mean_difference": -0.00667, "mean_absolute_difference_as_percent_of_the_mean_size": 4.1, "mean_absolute_difference_in_changes_between_members_as_percent_of_their_mean_size": 4.7}, "RPBE against r²SCAN+rVV10": {"on_each_member's_sign": {"agree": 2, "disagree": 1}, "on_each_pair's_order": {"agree": 3, "disagree": 0}, "mean_difference": 0.383, "mean_absolute_difference_as_percent_of_the_mean_size": 59.3, "mean_absolute_difference_in_changes_between_members_as_percent_of_their_mean_size": 31.4}}}, {"quantity": "the energy for the atom to leave with its ligands, in eV", "methods_and_checks": ["A model of a step in thermal atomic layer etching. Materials and reagents are varied systematically, so this pair needn't be a known or workable etch. Each value is the energy of its equation's right side less the left, so a large positive one is a very unfavourable step. What isn't in square brackets is a gas. Each gas is the one written molecule, though some would condense or form dimers, as those of Al and Ga do strongly. Plane-wave PAW DFT, with no zero-point terms. Learned potentials proposed the structures, r²SCAN+rVV10 converged them, and any other method is a single point on those. RPBE has no dispersion term, so can put a state that dispersion binds, as it does a large adsorbed molecule, far too high. This sort of step hasn't been checked against measurements on surfaces. With two or more ligands on the atom, one search alone can miss a far lower form. "], "members": [{"member": "CH₃CN", "note": "One of its states wasn't found as a sound minimum, though it may have one."}, {"member": "CO", "note": "[Mg with 2 CO] → [vacancy] + MgF₂(CO)₂. In r²SCAN+rVV10 the last CO's uptake costs energy. Only forms that hold it on this Mg atom were counted, so that state may be a forced one, whose energy includes the cost of opening the site, or a lower form was missed. The bonds that tie the atom to the surface fall from 5 to 4. By a learned potential, the surface with 2 CO on its Mg atom is metastable by about 2.1 eV. In r²SCAN+rVV10 the vacancy can heal by 1.0 eV.", "r²SCAN+rVV10": 4.24, "HSE06-D3(BJ)": 3.97, "rev-vdW-DF2": 3.57, "RPBE": 2.21, "ωB97M-V": 4.04}, {"member": "NH₃", "note": "[Mg with 2 NH₃] → [vacancy] + MgF₂(NH₃)₂. By a learned potential, the surface with 2 NH₃ on its Mg atom is metastable by about 1.2 eV. In r²SCAN+rVV10 the vacancy can heal by 1.0 eV.", "r²SCAN+rVV10": 5.41, "HSE06-D3(BJ)": 5.11, "rev-vdW-DF2": 4.7, "RPBE": 3.26, "ωB97M-V": 5.21}, {"member": "NMe₃", "note": "One of its states wasn't found as a sound minimum, though it may have one."}, {"member": "N₂H₄", "note": "One of its states wasn't found as a sound minimum, though it may have one."}, {"member": "PEt₃", "note": "One of its states wasn't found as a sound minimum, though it may have one."}, {"member": "PMe₃", "note": "One of its states wasn't found as a sound minimum, though it may have one."}, {"member": "THF", "note": "[Mg with 2 THF] → [vacancy] + MgF₂(THF)₂. In r²SCAN+rVV10 the last THF's uptake costs energy. Only forms that hold it on this Mg atom were counted, so that state may be a forced one, whose energy includes the cost of opening the site, or a lower form was missed. The bonds that tie the atom to the surface fall from 5 to 4. By DFT, the surface with 2 THF on its Mg atom is metastable by about 1.5 eV. In r²SCAN+rVV10 the vacancy can heal by 1.0 eV.", "r²SCAN+rVV10": 4.95, "HSE06-D3(BJ)": 4.71, "rev-vdW-DF2": 4.26, "RPBE": 2.27, "ωB97M-V": 4.84}, {"member": "py", "note": "One of its states wasn't found as a sound minimum, though it may have one."}], "agreement": {"margin": 0.03, "all methods but RPBE": {"on_each_member's_sign": {"agree": 3, "disagree": 0}, "on_each_pair's_order": {"agree": 3, "disagree": 0}}, "all methods": {"on_each_member's_sign": {"agree": 3, "disagree": 0}, "on_each_pair's_order": {"agree": 3, "disagree": 0}}, "HSE06-D3(BJ) against r²SCAN+rVV10": {"on_each_member's_sign": {"agree": 3, "disagree": 0}, "on_each_pair's_order": {"agree": 3, "disagree": 0}, "mean_difference": -0.27, "mean_absolute_difference_as_percent_of_the_mean_size": 5.5, "mean_absolute_difference_in_changes_between_members_as_percent_of_their_mean_size": 5.1}, "rev-vdW-DF2 against r²SCAN+rVV10": {"on_each_member's_sign": {"agree": 3, "disagree": 0}, "on_each_pair's_order": {"agree": 3, "disagree": 0}, "mean_difference": -0.69, "mean_absolute_difference_as_percent_of_the_mean_size": 14.2, "mean_absolute_difference_in_changes_between_members_as_percent_of_their_mean_size": 3.4}, "ωB97M-V against r²SCAN+rVV10": {"on_each_member's_sign": {"agree": 3, "disagree": 0}, "on_each_pair's_order": {"agree": 3, "disagree": 0}, "mean_difference": -0.17, "mean_absolute_difference_as_percent_of_the_mean_size": 3.5, "mean_absolute_difference_in_changes_between_members_as_percent_of_their_mean_size": 7.7}, "RPBE against r²SCAN+rVV10": {"on_each_member's_sign": {"agree": 3, "disagree": 0}, "on_each_pair's_order": {"agree": 3, "disagree": 0}, "mean_difference": -2.29, "mean_absolute_difference_as_percent_of_the_mean_size": 47.0, "mean_absolute_difference_in_changes_between_members_as_percent_of_their_mean_size": 55.6}}}, {"quantity": "the energy of the whole removal from this site, in eV", "methods_and_checks": ["A model of a step in thermal atomic layer etching. Materials and reagents are varied systematically, so this pair needn't be a known or workable etch. Each value is the energy of its equation's right side less the left, so a large positive one is a very unfavourable step. What isn't in square brackets is a gas. Each gas is the one written molecule, though some would condense or form dimers, as those of Al and Ga do strongly. Plane-wave PAW DFT, with no zero-point terms. Learned potentials proposed the structures, r²SCAN+rVV10 converged them, and any other method is a single point on those. RPBE has no dispersion term, so can put a state that dispersion binds, as it does a large adsorbed molecule, far too high. This sort of step hasn't been checked against measurements on surfaces. With two or more ligands on the atom, one search alone can miss a far lower form. "], "members": [{"member": "CH₃CN", "note": "[surface] + 2 CH₃CN → [vacancy] + MgF₂(CH₃CN)₂. In r²SCAN+rVV10 the vacancy can heal by 1.0 eV.", "r²SCAN+rVV10": 4.38, "HSE06-D3(BJ)": 4.19, "rev-vdW-DF2": 3.77, "RPBE": 2.98, "ωB97M-V": 4.23}, {"member": "CO", "note": "[surface] + 2 CO → [vacancy] + MgF₂(CO)₂. In r²SCAN+rVV10 the vacancy can heal by 1.0 eV.", "r²SCAN+rVV10": 5.29, "HSE06-D3(BJ)": 5.1, "rev-vdW-DF2": 4.64, "RPBE": 3.77, "ωB97M-V": 5.18}, {"member": "NH₃", "note": "[surface] + 2 NH₃ → [vacancy] + MgF₂(NH₃)₂. In r²SCAN+rVV10 the vacancy can heal by 1.0 eV.", "r²SCAN+rVV10": 3.9, "HSE06-D3(BJ)": 3.72, "rev-vdW-DF2": 3.33, "RPBE": 2.57, "ωB97M-V": 3.75}, {"member": "NMe₃", "note": "[surface] + 2 NMe₃ → [vacancy] + MgF₂(NMe₃)₂. In r²SCAN+rVV10 the vacancy can heal by 1.0 eV.", "r²SCAN+rVV10": 3.63, "HSE06-D3(BJ)": 3.5, "rev-vdW-DF2": 3.14, "RPBE": 2.72, "ωB97M-V": 3.46}, {"member": "N₂H₄", "note": "[surface] + 2 N₂H₄ → [vacancy] + MgF₂(N₂H₄)₂. In r²SCAN+rVV10 the vacancy can heal by 1.0 eV.", "r²SCAN+rVV10": 3.49, "HSE06-D3(BJ)": 3.38, "rev-vdW-DF2": 2.98, "RPBE": 2.43, "ωB97M-V": 3.38}, {"member": "PEt₃", "note": "[surface] + 2 PEt₃ → [vacancy] + MgF₂(PEt₃)₂. In r²SCAN+rVV10 the vacancy can heal by 1.0 eV.", "r²SCAN+rVV10": 4.01, "HSE06-D3(BJ)": 3.7, "rev-vdW-DF2": 3.47, "RPBE": 2.99, "ωB97M-V": 3.91}, {"member": "PMe₃", "note": "[surface] + 2 PMe₃ → [vacancy] + MgF₂(PMe₃)₂. In r²SCAN+rVV10 the vacancy can heal by 1.0 eV.", "r²SCAN+rVV10": 4.22, "HSE06-D3(BJ)": 3.97, "rev-vdW-DF2": 3.7, "RPBE": 3.03, "ωB97M-V": 4.16}, {"member": "THF", "note": "[surface] + 2 THF → [vacancy] + MgF₂(THF)₂. In r²SCAN+rVV10 the vacancy can heal by 1.0 eV.", "r²SCAN+rVV10": 3.74, "HSE06-D3(BJ)": 3.62, "rev-vdW-DF2": 3.23, "RPBE": 2.72, "ωB97M-V": 3.58}, {"member": "py", "note": "[surface] + 2 pyridine → [vacancy] + MgF₂(py)₂. In r²SCAN+rVV10 the vacancy can heal by 1.0 eV.", "r²SCAN+rVV10": 3.57, "HSE06-D3(BJ)": 3.39, "rev-vdW-DF2": 3.03, "RPBE": 2.46, "ωB97M-V": 3.41}], "agreement": {"margin": 0.03, "all methods but RPBE": {"on_each_member's_sign": {"agree": 9, "disagree": 0}, "on_each_pair's_order": {"agree": 34, "disagree": 0, "too_close_to_tell": 2}}, "all methods": {"on_each_member's_sign": {"agree": 9, "disagree": 0}, "on_each_pair's_order": {"agree": 29, "disagree": 3, "too_close_to_tell": 4}}, "HSE06-D3(BJ) against r²SCAN+rVV10": {"on_each_member's_sign": {"agree": 9, "disagree": 0}, "on_each_pair's_order": {"agree": 34, "disagree": 0, "too_close_to_tell": 2}, "mean_difference": -0.184, "mean_absolute_difference_as_percent_of_the_mean_size": 4.6, "mean_absolute_difference_in_changes_between_members_as_percent_of_their_mean_size": 11.9}, "rev-vdW-DF2 against r²SCAN+rVV10": {"on_each_member's_sign": {"agree": 9, "disagree": 0}, "on_each_pair's_order": {"agree": 36, "disagree": 0}, "mean_difference": -0.549, "mean_absolute_difference_as_percent_of_the_mean_size": 13.6, "mean_absolute_difference_in_changes_between_members_as_percent_of_their_mean_size": 9.7}, "ωB97M-V against r²SCAN+rVV10": {"on_each_member's_sign": {"agree": 9, "disagree": 0}, "on_each_pair's_order": {"agree": 35, "disagree": 0, "too_close_to_tell": 1}, "mean_difference": -0.13, "mean_absolute_difference_as_percent_of_the_mean_size": 3.2, "mean_absolute_difference_in_changes_between_members_as_percent_of_their_mean_size": 6.9}, "RPBE against r²SCAN+rVV10": {"on_each_member's_sign": {"agree": 9, "disagree": 0}, "on_each_pair's_order": {"agree": 30, "disagree": 3, "too_close_to_tell": 3}, "mean_difference": -1.17, "mean_absolute_difference_as_percent_of_the_mean_size": 29.1, "mean_absolute_difference_in_changes_between_members_as_percent_of_their_mean_size": 39.1}}}, {"quantity": "the energy of the whole removal from the bulk crystal, in eV", "methods_and_checks": ["A model of a step in thermal atomic layer etching. Materials and reagents are varied systematically, so this pair needn't be a known or workable etch. Each value is the energy of its equation's right side less the left, so a large positive one is a very unfavourable step. What isn't in square brackets is a gas. Each gas is the one written molecule, though some would condense or form dimers, as those of Al and Ga do strongly. Plane-wave PAW DFT, with no zero-point terms. Learned potentials proposed the structures, r²SCAN+rVV10 converged them, and any other method is a single point on those. RPBE has no dispersion term, so can put a state that dispersion binds, as it does a large adsorbed molecule, far too high. This sort of step hasn't been checked against measurements on surfaces. With two or more ligands on the atom, one search alone can miss a far lower form. "], "members": [{"member": "CH₃CN", "note": "[Mg's share of the crystal] + 2 CH₃CN → MgF₂(CH₃CN)₂.", "r²SCAN+rVV10": 2.54, "HSE06-D3(BJ)": 2.47, "rev-vdW-DF2": 2.16, "RPBE": 1.65, "ωB97M-V": 2.46}, {"member": "CO", "note": "[Mg's share of the crystal] + 2 CO → MgF₂(CO)₂.", "r²SCAN+rVV10": 3.46, "HSE06-D3(BJ)": 3.39, "rev-vdW-DF2": 3.03, "RPBE": 2.44, "ωB97M-V": 3.41}, {"member": "NH₃", "note": "[Mg's share of the crystal] + 2 NH₃ → MgF₂(NH₃)₂.", "r²SCAN+rVV10": 2.06, "HSE06-D3(BJ)": 2.0, "rev-vdW-DF2": 1.73, "RPBE": 1.24, "ωB97M-V": 1.97}, {"member": "NMe₃", "note": "[Mg's share of the crystal] + 2 NMe₃ → MgF₂(NMe₃)₂.", "r²SCAN+rVV10": 1.8, "HSE06-D3(BJ)": 1.78, "rev-vdW-DF2": 1.53, "RPBE": 1.39, "ωB97M-V": 1.69}, {"member": "N₂H₄", "note": "[Mg's share of the crystal] + 2 N₂H₄ → MgF₂(N₂H₄)₂.", "r²SCAN+rVV10": 1.66, "HSE06-D3(BJ)": 1.67, "rev-vdW-DF2": 1.37, "RPBE": 1.1, "ωB97M-V": 1.61}, {"member": "PEt₃", "note": "[Mg's share of the crystal] + 2 PEt₃ → MgF₂(PEt₃)₂.", "r²SCAN+rVV10": 2.17, "HSE06-D3(BJ)": 1.98, "rev-vdW-DF2": 1.87, "RPBE": 1.66, "ωB97M-V": 2.14}, {"member": "PMe₃", "note": "[Mg's share of the crystal] + 2 PMe₃ → MgF₂(PMe₃)₂.", "r²SCAN+rVV10": 2.38, "HSE06-D3(BJ)": 2.25, "rev-vdW-DF2": 2.09, "RPBE": 1.7, "ωB97M-V": 2.38}, {"member": "THF", "note": "[Mg's share of the crystal] + 2 THF → MgF₂(THF)₂.", "r²SCAN+rVV10": 1.91, "HSE06-D3(BJ)": 1.9, "rev-vdW-DF2": 1.63, "RPBE": 1.39, "ωB97M-V": 1.81}, {"member": "py", "note": "[Mg's share of the crystal] + 2 pyridine → MgF₂(py)₂.", "r²SCAN+rVV10": 1.73, "HSE06-D3(BJ)": 1.68, "rev-vdW-DF2": 1.42, "RPBE": 1.13, "ωB97M-V": 1.63}], "agreement": {"margin": 0.03, "all methods but RPBE": {"on_each_member's_sign": {"agree": 9, "disagree": 0}, "on_each_pair's_order": {"agree": 34, "disagree": 0, "too_close_to_tell": 2}}, "all methods": {"on_each_member's_sign": {"agree": 9, "disagree": 0}, "on_each_pair's_order": {"agree": 29, "disagree": 3, "too_close_to_tell": 4}}, "HSE06-D3(BJ) against r²SCAN+rVV10": {"on_each_member's_sign": {"agree": 9, "disagree": 0}, "on_each_pair's_order": {"agree": 34, "disagree": 0, "too_close_to_tell": 2}, "mean_difference": -0.0656, "mean_absolute_difference_as_percent_of_the_mean_size": 3.1, "mean_absolute_difference_in_changes_between_members_as_percent_of_their_mean_size": 11.6}, "rev-vdW-DF2 against r²SCAN+rVV10": {"on_each_member's_sign": {"agree": 9, "disagree": 0}, "on_each_pair's_order": {"agree": 36, "disagree": 0}, "mean_difference": -0.32, "mean_absolute_difference_as_percent_of_the_mean_size": 14.6, "mean_absolute_difference_in_changes_between_members_as_percent_of_their_mean_size": 9.4}, "ωB97M-V against r²SCAN+rVV10": {"on_each_member's_sign": {"agree": 9, "disagree": 0}, "on_each_pair's_order": {"agree": 35, "disagree": 0, "too_close_to_tell": 1}, "mean_difference": -0.0678, "mean_absolute_difference_as_percent_of_the_mean_size": 3.1, "mean_absolute_difference_in_changes_between_members_as_percent_of_their_mean_size": 7.1}, "RPBE against r²SCAN+rVV10": {"on_each_member's_sign": {"agree": 9, "disagree": 0}, "on_each_pair's_order": {"agree": 30, "disagree": 3, "too_close_to_tell": 3}, "mean_difference": -0.668, "mean_absolute_difference_as_percent_of_the_mean_size": 30.5, "mean_absolute_difference_in_changes_between_members_as_percent_of_their_mean_size": 38.9}}}]}